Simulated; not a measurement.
{"series": "Adsorption of compounds of Mo on bare bixbyite Y₂O₃(111)", "what_changes": "the ligands", "about": "These values are gathered from the members' own records, and the series may have further members that aren't given here. A pair of members is compared in the methods that have both. The methods disagree on it if two put it in opposite orders, each by more than any stated margin, and it's otherwise too close to tell if one is within that margin. Signs are counted likewise. A percentage is null where the mean size is within the margin. Agreement between methods doesn't show that they're right.", "quantities": [{"quantity": "adsorption energy, in eV", "methods_and_checks": ["Plane-wave PAW DFT, with one adsorbate in a periodic slab's cell. A learned potential proposed the poses, r²SCAN+rVV10 relaxed the best, and the other functionals took its lowest structure, which they relaxed again on metals and left as it was elsewhere, so another form may be lower in them. Each value is for the lowest structure found in which the adsorbate stays whole, counted from the clean slab and the free adsorbate, and is negative for binding. A member that reacted in every start, or in effect in its lowest structure, is missing. Reactions weren't searched for and no barrier was calculated, so a member with no remark on a lower product may be only metastable too. Members can also differ in their cell, as each one's coverage shows, and unlike surfaces in their slab's thickness and in how fully they're ended."], "members": [{"member": "MoO2Cl2", "note": "0.5 per nm²; Mo bonded to the surface's O at 1.84 Å, with 1 Mo–Cl bond much stretched; the search also met a lower product of a reaction, at -4.35 eV in r²SCAN+rVV10; its class is unchecked against measurements; its own record has a doubt", "r²SCAN+rVV10": -3.36, "rev-vdW-DF2": -2.95, "RPBE-D3": -2.88, "HSE06-D3": -3.5, "ωB97M-V": -3.38}, {"member": "MoCl5", "note": "0.5 per nm²; Mo bonded to the surface's O at 1.80 Å; the search also met a lower product of a reaction, at -4.59 eV in r²SCAN+rVV10; its class is unchecked against measurements", "r²SCAN+rVV10": -4.29, "rev-vdW-DF2": -3.8, "RPBE-D3": -3.82, "HSE06-D3": -4.52, "ωB97M-V": -4.46}, {"member": "MoF6", "note": "0.5 per nm²; Mo bonded to the surface's O at 1.81 Å; the search also met a lower product of a reaction, at -3.77 eV in r²SCAN+rVV10; its class is unchecked against measurements", "r²SCAN+rVV10": -3.32, "rev-vdW-DF2": -2.84, "RPBE-D3": -2.64, "HSE06-D3": -3.3, "ωB97M-V": -3.33}, {"member": "Mo(CO)6", "note": "0.5 per nm²; O bonded to the surface's Y at 2.38 Å; its class is unchecked against measurements", "r²SCAN+rVV10": -2.09, "rev-vdW-DF2": -1.69, "RPBE-D3": -1.32, "HSE06-D3": -2.18, "ωB97M-V": -1.95}], "agreement": {"margin": 0.05, "all methods": {"on_each_member's_sign": {"agree": 4, "disagree": 0}, "on_each_pair's_order": {"agree": 5, "disagree": 0, "too_close_to_tell": 1}}, "rev-vdW-DF2 against r²SCAN+rVV10": {"on_each_member's_sign": {"agree": 4, "disagree": 0}, "on_each_pair's_order": {"agree": 5, "disagree": 0, "too_close_to_tell": 1}, "mean_difference": 0.445, "mean_absolute_difference_as_percent_of_the_mean_size": 13.6, "mean_absolute_difference_in_changes_between_members_as_percent_of_their_mean_size": 5.1}, "RPBE-D3 against r²SCAN+rVV10": {"on_each_member's_sign": {"agree": 4, "disagree": 0}, "on_each_pair's_order": {"agree": 5, "disagree": 0, "too_close_to_tell": 1}, "mean_difference": 0.6, "mean_absolute_difference_as_percent_of_the_mean_size": 18.4, "mean_absolute_difference_in_changes_between_members_as_percent_of_their_mean_size": 16.6}, "HSE06-D3 against r²SCAN+rVV10": {"on_each_member's_sign": {"agree": 4, "disagree": 0}, "on_each_pair's_order": {"agree": 5, "disagree": 0, "too_close_to_tell": 1}, "mean_difference": -0.11, "mean_absolute_difference_as_percent_of_the_mean_size": 3.7, "mean_absolute_difference_in_changes_between_members_as_percent_of_their_mean_size": 12.0}, "ωB97M-V against r²SCAN+rVV10": {"on_each_member's_sign": {"agree": 4, "disagree": 0}, "on_each_pair's_order": {"agree": 5, "disagree": 0, "too_close_to_tell": 1}, "mean_difference": -0.015, "mean_absolute_difference_as_percent_of_the_mean_size": 2.6, "mean_absolute_difference_in_changes_between_members_as_percent_of_their_mean_size": 14.2}}}]}